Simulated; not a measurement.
{"formula": "NbWAl6", "space_group": "P4/mmm", "property": "plasma frequency and Fermi velocity", "method": {"name": "r²SCAN", "program": "The DFT code and BoltzTraP2 26.3.1", "known_error": "In our tests on 28 metals, its plasma frequencies missed the measured ones by 13% in the median and were mostly too high, most of all in the magnets Fe and FeSn, at 1.7 and 2.6 times the measured."}, "notes": ["BoltzTraP2 interpolated the bands from 1014 irreducible k-points. The sums over the Fermi surface are at 300 K, without spin–orbit coupling. The plasma frequency is Drude's, unscreened. All electrons are taken to have one mean free path λ, which isn't calculated. Correlations that make electrons heavier are left out."], "values": {"plasma_frequency_eV": 3.15, "rms_fermi_velocity_1e5_m_per_s": 3.81, "resistivity_times_mean_free_path_1e-16_ohm_m2": 20.4, "lowest_plasma_frequency_eV": 2.94, "highest_plasma_frequency_eV": 3.25, "resistivity_times_mean_free_path_along_best_axis_1e-16_ohm_m2": 18.5, "resistivity_times_mean_free_path_along_worst_axis_1e-16_ohm_m2": 25.9}, "structure": {"cell": {"a": 3.819, "c": 8.397}, "sites": [["Nb", "1a", 0, 0, 0], ["W", "1d", 0.5, 0.5, 0.5], ["Al", "1b", 0, 0, 0.5], ["Al", "1c", 0.5, 0.5, 0], ["Al", "4i", 0, 0.5, 0.2543]], "relaxed_in": "r²SCAN", "starting_structure": "a guess, made by putting other elements into another crystal's structure, and relaxing or resizing it with learned potentials"}, "ground_state": {"method": "r²SCAN", "program": "dft", "energy_above_hull_meV_per_atom": 33, "magnetic_order": "none"}, "notes_on_the_results": {"notes": ["The plasma frequency is 3.25 eV in the ab plane and 2.94 along c, with a root mean square of 3.15. On their own k-mesh, these sums have 0.40 states per eV and atom at the Fermi level.", "The resistivity times λ is 18.5 × 10⁻¹⁶ Ω m² in the ab plane and 25.9 along c, with a harmonic mean of 20.4."]}, "run_times": {"this_property": ["r²SCAN single point with band energies, 2 runs (8 atoms, 384 k-points): 8 s (bands at 72 k-points) and 10 s (bands at 165 k-points) on 4 vCPUs (AMD EPYC).", "r²SCAN single point with band energies, 5 runs (8 atoms, 384 k-points): from 6 s to 10 s (both of those: bands at 320 k-points) on 16 vCPUs, summing to 41 s.", "BoltzTraP2, band interpolation and Boltzmann transport, 4 runs (8 atoms, 5 bands): from 3 s (72 irreducible k-points) to 9 s (1,014 irreducible k-points) on 4 vCPUs (Intel Xeon), summing to 21 s.", "Together these used 14 vCPU-minutes."]}}